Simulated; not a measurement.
{"formula": "Ti3Ni5P4", "space_group": "Pm", "property": "Bader charges", "method": {"name": "r²SCAN, with Bader's analysis of the density", "program": "our DFT code", "known_error": "In our tests on over 100 crystals, our DFT code's and VASP's mean charges of an element differed by 0.01 e in the median, and by about 0.3 e at most, in perchlorates, where our DFT code's match a calculation with all the electrons."}, "notes": ["Sites are numbered by element in the order of the structure's list, and are given only where an element's atoms differ by 0.05 e or more.", "A Bader charge is not an oxidation state: in a salt it's usually smaller, and in an alloy it also counts how the atoms share the space.", "Our own script averages the atoms' charges, and gives any maximum of the density on a bond between two like atoms of a non-metal or metalloid to those atoms.", "Electrons between the atoms, as in an electride, count as an atom's unless the density has a maximum there."], "structure": {"cell": {"a": 5.93, "b": 3.555, "c": 6.832, "beta": 90.46}, "sites": [["Ti", "1a", 0, 0, 0], ["Ti", "1a", 0.4967, 0, 0.8492], ["Ti", "1b", 0.5506, 0.5, 0.4936], ["Ni", "1a", 0.3872, 0, 0.2373], ["Ni", "1a", 0.8833, 0, 0.6057], ["Ni", "1b", 0.0561, 0.5, 0.3321], ["Ni", "1b", 0.1683, 0.5, 0.7309], ["Ni", "1b", 0.6703, 0.5, 0.1151], ["P", "1a", 0.2544, 0, 0.5429], ["P", "1a", 0.7742, 0, 0.2959], ["P", "1b", 0.2888, 0.5, 0.0545], ["P", "1b", 0.7911, 0.5, 0.801]], "relaxed_in": "r²SCAN", "starting_structure": "a guess, made by putting other elements into another crystal's structure, and relaxing or resizing it with learned potentials"}, "values": {"mean_charges_e": {"Ti": 1.46, "Ni": -0.03, "P": -1.05}, "charges_of_unlike_sites_e": {"Ni1": -0.07, "Ni2": -0.07, "Ni3": 0.24, "Ni4": -0.13, "Ni5": -0.12, "P1": -0.98, "P2": -0.9, "P3": -1.07, "P4": -1.27}, "mean_basin_volumes_Å3": {"Ti": 9.3, "Ni": 10.9, "P": 15.4}}, "ground_state": {"method": "r²SCAN", "program": "our DFT code", "energy_above_hull_meV_per_atom": 9, "magnetic_order": "none"}, "run_times": {"this_property": ["Our DFT code, r²SCAN single point with Bader charges (12 atoms, 600 k-points): 49 s on 16 vCPUs (AMD EPYC)."]}}